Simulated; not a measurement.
{"material": "P6₃/mmc La(0001) on P3₁21 BaZnO₂(10-10)", "family": "metals on semiconductors and insulators", "design": {"substrate": "BaZnO2", "film": "La", "fit": 1}, "method": "One abrupt interface between two stoichiometric slabs in vacuum, at 0 K, with the film strained to the substrate. Indices are on the axes of each space group's standard setting. Each crystal was relaxed beforehand in r²SCAN+rVV10 in VASP. The learned potential PET-MAD ranked its faces and endings, and with D3 chose the arrangement, and but for magnetic metals and some other magnets set the film's thinning and inner displacements and each slab's far face, which DFT holds as they are. r²SCAN+rVV10 in our DFT code (PAW, 480 eV, dipole correction) relaxed up to 6 Å on each side of the interface, and the same atoms of each slab alone, for up to three pairs of endings. The values are those of the pair with the highest work of separation less the cost of its two cuts, which is the potential's less what the bare slabs gain in DFT. Band edges are those of the unstrained bulk crystals in HSE06, plus any spin–orbit shift from r²SCAN in VASP, lined up by the atoms' potentials in each slab's middle, and followed to the interface along any field there.", "check_against_measurements": {"summary": "The barriers were compared with published measurements on 249 pairs, whatever face was measured and with a pair's two barriers related by its measured gap, and were 0.45 eV off for electrons and 0.53 for holes (root mean square), with the largest misses on wide gaps. Their differences between two substrates under one metal beat predicting none, though for electrons only narrowly without the gaps of over 5 eV, but those between two metals on one substrate didn't: they were 0.44 eV off against 0.38, though 70% of those measured at 0.2 eV or more had the right sign. The works were compared with those of 62 pairs, mostly from liquid drops on ceramics or glass and then raised by 28% (the median by which the solid metals' calculated surface energies exceed their liquids' measured surface tensions), and were 0.76 J/m² too high on average, most of all on nitrides, SiC and diamond, and their differences were worse than predicting none (1.04 against 0.54 J/m²). The dipole is unchecked. Where two metals' barriers were calculated to differ by 0.65 eV or more, the measured difference was typically a third of that, so a ranking of metals is the calculation's, and may not hold in real contacts. The 25 electron barriers that were calculated at 0.6 eV or less, with 1.5 eV or more for holes, were 0.5 eV too low on average. About a fifth of the library was added after this comparison: most of its magnets, ordered alloys and semimetals, every crystal of over 24 atoms, and those with Pr, Nd or a noble gas. Eleven electron barriers with those metals, seven of them Cr's, were then 0.77 eV off, or 0.43 without Cr on BN, which was 2.2 eV too low. Three more were stopped unfinished.", "properties": {"electron barrier": {"bar": "missed, with an error in a change of substrate of 0.63 eV, against a bar of 0.40 and 1.31 for predicting no change", "least_change_taken_as_resolved": "0.65 eV"}, "hole barrier": {"bar": "missed, with an error in a change of substrate of 0.80 eV, against a bar of 0.40 and 1.71 for predicting no change", "least_change_taken_as_resolved": "0.8 eV"}}, "failed": {"a barrier's change between two metals on one substrate": "an error of 0.44 eV, against a bar of 0.40 and 0.38 for predicting no change", "work of separation": "an error in a change of 1.04 J/m², against a bar of 0.45 and 0.54 for predicting no change"}}, "known_limit": "Against measurements of liquid metals on crystals with a gap, this method's works of separation did worse than predicting no change. They are those of ideal, clean faces, and can be many times the measured ones, above all on diamond, SiC and nitrides.", "warnings": ["Nothing tests how far the two crystals would react in time, or whether this interface could be grown. Other faces, endings or oxygen contents can give very different values."], "caution": "Some of these results are doubtful; see the notes after them.", "substrate": {"formula": "BaZnO2", "space_group": "P3_121", "lattice_lengths_A": [5.863, 5.863, 6.701], "face": "(10-10)", "cells_in_the_ending": 1, "outer_planes_before_relaxing": "ZnO, ZnO at 0.8 Å, BaO at 1.3 Å, O at 2.3 Å", "on_the_relaxed_bare_face": "each element's outermost atom lies at a depth of 0.0 Å for O, 0.7 Å for Zn and 1.4 Å for Ba", "hse06_gap_eV": 3.98, "r2scan_rvv10_gap_without_spin_orbit_coupling_eV": 2.82, "spin_orbit_coupling_included": true, "bare_ionisation_energy_eV": 6.32, "bare_electron_affinity_eV": 2.34}, "film": {"formula": "La", "space_group": "P6_3/mmc", "lattice_lengths_A": [3.75, 3.75, 11.956], "face": "(0001)", "cells_in_the_ending": 1, "outer_planes_before_relaxing": "La, La at 3.0 Å", "note": "The lattice lengths are the unstrained crystal's, and the bare levels the strained film's.", "bare_work_function_eV": 3.31}, "fit": "6 cells of La(0001) on 2 of BaZnO₂(10-10), with [1-100] along [0001], in 78.6 Å² and 120 atoms; the film is strained by +4.2% and +3.2% in the plane and −2.8% along its normal", "values": {"electron_barrier_eV": 0.16, "hole_barrier_eV": 3.82, "work_of_separation_J_per_m2": 2.66, "shortest_distance_across_A": 2.27, "interface_dipole_eV": 0.81}, "standard_errors": {"electron_barrier_eV": 0.07, "hole_barrier_eV": 0.07, "interface_dipole_eV": 0.07}, "definitions": {"electron_barrier_eV": "The substrate's conduction edge less the Fermi level.", "hole_barrier_eV": "The Fermi level less the substrate's valence edge.", "work_of_separation_J_per_m2": "The energy to part the interface into two relaxed slabs, with the film still strained.", "shortest_distance_across_A": "The shortest distance between an atom of the substrate and one of the film.", "interface_dipole_eV": "How far joining raises the film's levels against the substrate's, from where a common vacuum level puts them.", "standard_errors": "Rough allowances for tied endings, a field in a slab, charge in r²SCAN's bands or a semimetal's gap on the k-mesh. They aren't statistical, and leave out the method's own error."}, "search": ["the learned potential PET-MAD, with D3's dispersion, relaxed 48 placings of 3 pairs of endings, and has a work of separation of 2.60 J/m² for this one", "BaZnO₂ ends, before relaxing and in one cell of its face, in ZnO, ZnO at 0.8 Å, BaO at 1.3 Å, O at 2.3 Å", "La ends, before relaxing and in one cell of its face, in La, La at 3.0 Å"], "other_endings": ["in the same DFT with BaZnO₂ ending in O, BaZn at 0.6 Å, O at 1.3 Å, BaO at 2.3 Å, which ranks 0.59 J/m² behind: electron barrier 0.31 eV, hole barrier 3.67 eV, dipole +1.62 eV and work of separation 2.10 J/m², with a bare ionisation energy of 5.36 eV for BaZnO₂ and La–O nearest across (its joined cell's furthest atom, of O, moved 2.10 Å; less sure, for charge in r²SCAN's own bands, a rearranged joined cell and the start of a reaction or of mixing)", "in the same DFT with BaZnO₂ ending in BaO, O at 1.1 Å, BaZn at 1.8 Å, O at 2.4 Å, which ranks 1.66 J/m² behind: electron barrier 0.18 eV, hole barrier 3.80 eV, dipole +2.99 eV and work of separation 1.00 J/m², with a bare ionisation energy of 4.13 eV for BaZnO₂ and La–O nearest across (its joined cell's furthest atom, of La, moved 1.43 Å; less sure, for charge in r²SCAN's own bands, a rearranged joined cell and a slab that may have changed form)"], "bonding": "shortest distance across 2.27 Å (La–O, the film's atom first); contacts within 1.17 times their covalent radii and 0.7 Å of both atoms' shortest: La–O 14.0 per nm² at 2.27–2.96 Å, La–Zn 5.1 per nm² at 3.05–3.48 Å", "structure": {"cell_A": [[0.0, 6.701, 0.0], [-11.726, 0.0, 0.0], [0.0, 0.0, 43.2]], "symbols": "Ba O O Ba Zn O O Ba Zn O O Zn Ba O O Ba Zn O O Ba Zn O O Zn Ba O O Ba Zn O O Ba Zn O O Zn Ba O O Ba Zn O O Ba Zn O O Zn Ba O O Ba Zn O O Ba Zn O O Zn Ba O O Ba Zn O O Ba Zn O O Zn Ba O O Ba Zn O O Ba Zn O O Zn Ba O O Ba Zn O O Ba Zn O O Zn La La La La La La La La La La La La La La La La La La La La La La La La", "substrate_atoms": 96, "positions_from_the_learned_potential_A": [[-4.89, 6.28, 6.67], [-1.33, 0.01, 7.16], [-3.76, 4.28, 7.66], [-2.12, 2.22, 8.3], [-2.38, 5.58, 8.26], [-3.83, 0.32, 8.88], [-1.62, 4.76, 9.84], [-4.83, 4.46, 10.06], [-4.68, 1.11, 10.4], [-0.52, 1.98, 10.42], [-3.42, 2.49, 11.19], [-1.71, 3.36, 11.26], [-1.92, 0.01, 11.62], [-4.55, 6.44, 11.86], [-0.82, 4.19, 12.74], [-4.96, 2.23, 13.37], [-5.36, 5.58, 13.37], [-0.82, 0.28, 14.0], [-4.54, 4.75, 14.88], [-1.92, 4.47, 15.13], [-1.72, 1.12, 15.48], [-3.44, 1.96, 15.52], [-0.51, 2.51, 16.3], [-4.65, 3.35, 16.34], [-4.85, 0.0, 16.69], [-1.6, 6.42, 16.93], [-3.75, 4.19, 17.82], [-2.03, 2.23, 18.45], [-2.43, 5.58, 18.45], [-3.75, 0.28, 19.08], [-1.6, 4.75, 19.96], [-4.85, 4.47, 20.2], [-4.65, 1.12, 20.55], [-0.51, 1.96, 20.59], [-3.46, 2.51, 21.46], [-1.74, 3.34, 21.37], [-1.94, 6.69, 21.72], [-4.59, 6.49, 22.08], [-0.79, 4.18, 22.81], [-4.96, 2.22, 23.6], [-5.36, 5.59, 23.57], [-0.96, 0.18, 24.1], [-4.55, 4.94, 25.23], [-1.99, 4.29, 25.05], [-0.95, 0.56, 25.96], [-3.59, 2.11, 26.13], [-0.91, 3.73, 27.35], [-4.85, 3.73, 26.91], [-10.75, 6.28, 6.67], [-7.2, 0.01, 7.16], [-9.62, 4.28, 7.66], [-7.98, 2.22, 8.3], [-8.24, 5.58, 8.26], [-9.69, 0.32, 8.88], [-7.49, 4.76, 9.84], [-10.69, 4.46, 10.06], [-10.54, 1.11, 10.4], [-6.38, 1.98, 10.42], [-9.29, 2.49, 11.19], [-7.57, 3.36, 11.26], [-7.78, 0.01, 11.62], [-10.41, 6.44, 11.86], [-6.68, 4.19, 12.74], [-10.82, 2.23, 13.37], [-11.22, 5.58, 13.37], [-6.68, 0.28, 14.0], [-10.4, 4.75, 14.88], [-7.78, 4.47, 15.13], [-7.58, 1.12, 15.48], [-9.3, 1.96, 15.52], [-6.37, 2.51, 16.3], [-10.51, 3.35, 16.34], [-10.71, 0.0, 16.69], [-7.47, 6.42, 16.93], [-9.61, 4.19, 17.82], [-7.89, 2.23, 18.45], [-8.29, 5.58, 18.45], [-9.61, 0.28, 19.08], [-7.47, 4.75, 19.96], [-10.71, 4.47, 20.2], [-10.51, 1.12, 20.55], [-6.37, 1.96, 20.59], [-9.27, 2.48, 21.39], [-7.56, 3.36, 21.39], [-7.77, 0.03, 21.78], [-10.37, 6.43, 22.05], [-6.56, 4.17, 22.86], [-10.87, 2.18, 23.42], [-11.24, 5.57, 23.53], [-6.54, 0.21, 24.53], [-10.58, 4.55, 25.05], [-7.83, 4.25, 25.11], [-8.0, 0.78, 25.99], [-9.22, 2.12, 25.34], [-6.35, 2.38, 26.4], [-10.37, 5.96, 26.39], [-2.7, 0.28, 36.53], [-2.68, 2.53, 33.84], [-4.63, 1.3, 30.91], [-2.48, 2.31, 28.18], [-6.61, 0.28, 36.53], [-6.59, 2.53, 33.84], [-8.69, 1.57, 31.0], [-7.01, 2.48, 28.59], [-4.65, 3.63, 36.53], [-4.63, 5.88, 33.84], [-6.32, 5.0, 30.55], [-5.04, 0.2, 26.55], [-10.52, 0.28, 36.53], [-10.49, 2.53, 33.84], [-0.59, 1.4, 30.93], [-10.57, 2.67, 27.13], [-8.56, 3.63, 36.53], [-8.54, 5.88, 33.84], [-10.37, 4.6, 30.94], [-8.66, 5.96, 28.84], [-0.74, 3.63, 36.53], [-0.72, 5.88, 33.84], [-2.95, 5.02, 30.7], [-0.72, 5.7, 28.65]], "relaxed_positions_A": [[-4.89, 6.28, 6.67], [-1.33, 0.01, 7.16], [-3.76, 4.28, 7.66], [-2.12, 2.22, 8.3], [-2.38, 5.58, 8.26], [-3.83, 0.32, 8.88], [-1.62, 4.76, 9.84], [-4.83, 4.46, 10.06], [-4.68, 1.11, 10.4], [-0.52, 1.98, 10.42], [-3.42, 2.49, 11.19], [-1.71, 3.36, 11.26], [-1.92, 0.01, 11.62], [-4.55, 6.44, 11.86], [-0.82, 4.19, 12.74], [-4.96, 2.23, 13.37], [-5.36, 5.58, 13.37], [-0.82, 0.28, 14.0], [-4.54, 4.75, 14.88], [-1.92, 4.47, 15.13], [-1.72, 1.12, 15.48], [-3.44, 1.96, 15.52], [-0.51, 2.51, 16.3], [-4.65, 3.35, 16.34], [-4.85, 0.0, 16.69], [-1.6, 6.42, 16.93], [-3.75, 4.19, 17.82], [-2.03, 2.23, 18.45], [-2.43, 5.58, 18.45], [-3.75, 0.28, 19.08], [-1.6, 4.75, 19.96], [-4.85, 4.47, 20.2], [-4.65, 1.12, 20.55], [-0.51, 1.96, 20.59], [-3.46, 2.52, 21.43], [-1.74, 3.34, 21.38], [-1.93, 6.69, 21.75], [-4.55, 6.45, 22.02], [-0.83, 4.19, 22.82], [-4.92, 2.29, 23.6], [-5.37, 5.61, 23.52], [-0.94, 0.2, 24.13], [-4.59, 4.89, 25.15], [-2.02, 4.33, 25.11], [-0.96, 0.52, 26.04], [-3.6, 2.13, 26.14], [-0.9, 3.76, 27.4], [-4.93, 3.72, 26.95], [-10.75, 6.28, 6.67], [-7.2, 0.01, 7.16], [-9.62, 4.28, 7.66], [-7.98, 2.22, 8.3], [-8.24, 5.58, 8.26], [-9.69, 0.32, 8.88], [-7.49, 4.76, 9.84], [-10.69, 4.46, 10.06], [-10.54, 1.11, 10.4], [-6.38, 1.98, 10.42], [-9.29, 2.49, 11.19], [-7.57, 3.36, 11.26], [-7.78, 0.01, 11.62], [-10.41, 6.44, 11.86], [-6.68, 4.19, 12.74], [-10.82, 2.23, 13.37], [-11.22, 5.58, 13.37], [-6.68, 0.28, 14.0], [-10.4, 4.75, 14.88], [-7.78, 4.47, 15.13], [-7.58, 1.12, 15.48], [-9.3, 1.96, 15.52], [-6.37, 2.51, 16.3], [-10.51, 3.35, 16.34], [-10.71, 0.0, 16.69], [-7.47, 6.42, 16.93], [-9.61, 4.19, 17.82], [-7.89, 2.23, 18.45], [-8.29, 5.58, 18.45], [-9.61, 0.28, 19.08], [-7.47, 4.75, 19.96], [-10.71, 4.47, 20.2], [-10.51, 1.12, 20.55], [-6.37, 1.96, 20.59], [-9.28, 2.5, 21.4], [-7.57, 3.35, 21.38], [-7.77, 0.03, 21.82], [-10.39, 6.42, 22.02], [-6.56, 4.17, 22.81], [-10.9, 2.19, 23.47], [-11.26, 5.58, 23.54], [-6.55, 0.27, 24.37], [-10.52, 4.56, 24.98], [-7.86, 4.16, 25.05], [-8.03, 0.67, 25.96], [-9.28, 2.04, 25.43], [-6.39, 2.34, 26.36], [-10.33, 5.9, 26.45], [-2.16, 0.1, 36.87], [-2.14, 2.35, 34.18], [-4.16, 1.26, 31.17], [-2.49, 2.33, 28.18], [-6.07, 0.1, 36.87], [-6.05, 2.35, 34.18], [-7.95, 1.49, 31.42], [-7.13, 2.37, 28.5], [-4.12, 3.45, 36.87], [-4.09, 5.7, 34.18], [-5.31, 4.65, 30.28], [-5.05, 0.2, 26.41], [-9.98, 0.1, 36.87], [-9.96, 2.35, 34.18], [0.04, 1.31, 31.08], [-10.57, 2.62, 27.22], [-8.02, 3.45, 36.87], [-8.0, 5.7, 34.18], [-9.91, 4.53, 31.28], [-8.4, 5.88, 28.82], [-0.21, 3.45, 36.87], [-0.19, 5.7, 34.18], [-2.04, 4.64, 31.49], [-0.68, 5.68, 28.72]], "largest_force_eV_per_A": 0.058}, "notes_on_the_results": {"warnings": ["The slab of BaZnO₂ carries a field, by which its levels are put 0.46 eV lower at the interface than in its middle. The values are less sure for that.", "The joined cell has rearranged, moving an atom of Zn in BaZnO₂ by 2.5 Å and an atom of La in La by 2.4 Å, and another search could end elsewhere.", "The crystals have begun to react or mix, and the values include that. These atoms have lost at least half of their shortest bonds to their own crystal, and are bonded to the other: 2 Zn of BaZnO₂ (from O to La) and 3 O of BaZnO₂ (from Zn to La).", "Alone, the slab of BaZnO₂ has rearranged, moving an atom of Zn by 3.2 Å. Its bare levels are that slab's, and the work is measured against it.", "In the joined cell, through much of the slab of La, some distances between neighbours have changed by about 0.7 Å beyond any strain, so it may no longer have the structure that is named."]}, "run_times": ["structure search with the learned potential PET-MAD and D3 (120 atoms): 352 s on 16 vCPUs (AMD EPYC).", "r²SCAN+rVV10 potentials and edges of a bulk crystal in our DFT code (12 atoms): 10 s on 16 vCPUs (Intel Xeon).", "HSE06 band edges of a bulk crystal in our DFT code (12 atoms): 13 s on 16 vCPUs (AMD EPYC).", "r²SCAN+rVV10 relaxation of a slab in our DFT code, 4 runs (24 to 120 atoms): 117 to 4,428 s each on 16 vCPUs (AMD EPYC, Intel Xeon).", "r²SCAN+rVV10 single point of a slab in our DFT code, 2 runs (120 atoms): 754 to 795 s each on 60 vCPUs (Intel Xeon).", "r²SCAN+rVV10 relaxation of a slab in our DFT code, 4 runs (96 to 120 atoms): 123 to 812 s each on 16 vCPUs (Intel Xeon).", "r²SCAN+rVV10 single point of a slab in our DFT code, 3 runs (96 atoms): 183 to 213 s each on 16 vCPUs (Intel Xeon).", "r²SCAN+rVV10 single point of a slab in our DFT code (24 atoms): 109 s on 16 vCPUs (Intel Xeon).", "r²SCAN+rVV10 single point of a slab in our DFT code (120 atoms): 243 s on 60 vCPUs (Intel Xeon)."]}